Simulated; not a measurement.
{"title": "Bi (adatom) + Si (top layer) → Bi (top layer) + Si (adatom), on Si(001)-2×1, strained by −1.5% in its plane", "sort": "incorporation of an adatom", "process": "epitaxy on Si from the vapour, or its doping, pretreatment or contamination", "equation": "Bi (adatom) + Si (top layer) → Bi (top layer) + Si (adatom)", "surface": "Si(001)-2×1, strained by −1.5% in its plane: rows of dimers, eight to a cell. It is clean.", "series": [{"series": "incorporation of an adatom, as the strain changes (dopant: Bi; crystal: Si; face: (001)-2×1; cover: none)", "what_changes": "the strain", "here": "strained by −1.5% in its plane"}, {"series": "incorporation of an adatom, as the dopant changes (crystal: Si; face: (001)-2×1; cover: none; strain: strained by −1.5% in its plane)", "what_changes": "the dopant", "here": "Bi"}], "method": {"slab": "The slab has 7 atomic layers, and was built, before its strain, at the bulk's r²SCAN+rVV10 lattice constants. Its lowest two layers are held, as is the underside's ending of H. The top's reconstruction and cover were chosen, and weren't tested against others. For this record DFT relaxed all but the 64 held atoms of the slab's 145 (BiSi₁₁₂H₃₂), in a periodic cell of 15.14 by 15.14 Å at 90° (2.29 nm²) that is 25 Å high.", "dft": "Plane-wave PAW DFT in our DFT code, with a cutoff of 510 eV (around which the plane waves fade out), the single k-point (0.25, 0.25), Gaussian smearing of 0.02 eV and a dipole correction. Structures were converged on r²SCAN+rVV10's own forces, to 0.03 eV/Å unless a doubt says otherwise, by our optimiser, in which a learned potential only chooses the next point. Each energy is then a single point with a search for lower electronic states, magnetic ones included. The values in HSE06-D3(BJ), rev-vdW-DF2 and RPBE are such single points on r²SCAN+rVV10's structures, and not those methods' own minima or saddles. RPBE has no dispersion term, so can put a state that dispersion binds, as it does a large adsorbed molecule, far too high.", "search": "Where a state's sites or forms were searched, that was done with the potential PET-MAD (PET-MAD-S 1.6, learned from r²SCAN without spin), with D3(BJ) added. DFT relaxed the lowest few, and its lowest is given, passing over any that were seen to have split or swapped atoms. A lower form may exist.", "warnings": "The optimiser's points go through the program's interface for dynamics, which can warn of a trajectory's energy whenever the search jumps to an unrelated structure. A real change of electronic state at a given structure shows against its single point, and is then listed as a doubt."}, "known_errors": ["This sort of energy hasn't been checked against measurements.", "On our structures, mostly of non-metals, VASP's single points repeated 133 of r²SCAN+rVV10's barriers to 0.008 eV on average (1% of their mean size), and 159 reaction energies to 0.012 eV (1%). A finer k-mesh moved such values by under 0.01 eV on average (under 1%), and by 0.17 eV at most.", "Energies are electronic ones, extrapolated to no smearing, with no zero-point, thermal or entropy terms and no spin–orbit coupling. They hold for this slab and coverage, and the slab's size wasn't varied for this case."], "values": [{"quantity": "incorporation energy", "definition": "The change in energy as an adatom of Bi and one Si atom of the top layer swap roles, which is negative where that is favoured. Each adatom is in the lowest place that was found near the site, other than those in which it enters the lattice, which can be lower. No path between the two was calculated.", "eV": {"r²SCAN+rVV10": -0.16, "HSE06-D3(BJ)": -0.22, "rev-vdW-DF2": -0.17, "RPBE": 0.04}, "agreement": "The slab's 3 methods with dispersion agree on the sign, and span 0.06 eV, or 38% of r²SCAN+rVV10's value. RPBE, without dispersion, has the opposite sign to r²SCAN+rVV10."}], "notes": ["HSE06-D3(BJ)'s values are less sure, since the program warned of the state “Bi as an adatom” and the state “Bi in the top layer, and the Si atom that it displaced as an adatom nearby” (dispersion reference change)."], "states": {"about": "All of these are r²SCAN+rVV10's, unless a key names another method. An atom's number is its place in the cell, and a bonded neighbour is any atom within about 1.3 times the sum of the covalent radii, which at a saddle can be a mere contact. Bader's charges are left out where their basins were doubtful, and on a slab with covalent bonds between like atoms, where their signs can mislead. Löwdin's are on another scale, and are too positive by the electrons that their orbitals miss, as their mean shows. Atoms' moments are Hirshfeld's. A slab's gap and edges are those of the whole thin slab at its k-points, surface states and underside included, so they aren't the material's own. Those points omit Γ, so they can overstate even the slab's gap, and serve only to compare states. The dipole is the whole cell's, and is positive where its positive end is on top.", "each": [{"state": "Bi as an adatom", "formula": "BiSi₁₁₂H₃₂", "forms_relaxed_by_dft": 8, "bonded_neighbours_Å": {"Bi145": "Si16 2.66, Si15 2.68", "Si11": "Si12 2.33, Si23 2.38, Si27 2.38"}, "loewdin_charges_e": {"Bi145": 0.2, "Si11": -0.14, "mean of all atoms": 0.04}, "moments_muB": {"cell": 1.0, "Bi145": 0.82}, "gap_eV": {"r²SCAN+rVV10": 0.74, "HSE06-D3(BJ)": 1.12}, "band_edges_from_the_vacuum_eV": {"r²SCAN+rVV10": {"highest_filled": -5.16, "lowest_empty": -4.42}, "HSE06-D3(BJ)": {"highest_filled": -5.33, "lowest_empty": -4.2}}, "dipole_e_Å": -0.02, "positions_Å": "Si11 8.10 7.58 15.40; Si12 10.31 7.52 14.65; Si15 8.20 11.36 14.97; Si16 10.57 11.36 15.02; Si23 7.66 5.79 13.90; Si27 7.67 9.36 13.88; Bi145 9.35 11.36 17.39"}, {"state": "Bi in the top layer, and the Si atom that it displaced as an adatom nearby", "formula": "BiSi₁₁₂H₃₂", "forms_relaxed_by_dft": 8, "bonded_neighbours_Å": {"Si145": "Si16 2.36, Si12 2.36, Si28 2.43", "Bi11": "Si23 2.67, Si27 2.68, Si12 2.74"}, "loewdin_charges_e": {"Si145": 0.0, "Bi11": 0.18, "mean of all atoms": 0.04}, "moments_muB": {"cell": 1.0, "Si15": 0.56}, "gap_eV": {"r²SCAN+rVV10": 0.69, "HSE06-D3(BJ)": 1.05}, "band_edges_from_the_vacuum_eV": {"r²SCAN+rVV10": {"highest_filled": -5.19, "lowest_empty": -4.5}, "HSE06-D3(BJ)": {"highest_filled": -5.34, "lowest_empty": -4.29}}, "dipole_e_Å": -0.14, "positions_Å": "Bi11 8.03 7.58 15.66; Si12 10.72 7.72 15.16; Si16 10.57 11.20 15.14; Si23 7.65 5.68 13.82; Si27 7.59 9.47 13.83; Si28 11.32 9.46 13.63; Si145 12.01 9.53 15.95"}]}, "run_times": ["relaxations with the learned potential PET-MAD and D3(BJ), 2 runs (145 atoms): 164 to 727 s each on 8 vCPUs (AMD EPYC).", "r²SCAN+rVV10 relaxation in our DFT code, with the learned potential PET-MAD choosing the steps, 16 runs (145 atoms): 224 to 1,943 s each on 16 vCPUs (AMD EPYC).", "r²SCAN+rVV10 single point in our DFT code, with a search for lower electronic states, 16 runs (145 atoms): 181 to 845 s each on 16 vCPUs (AMD EPYC, Intel Xeon).", "rev-vdW-DF2 single point in our DFT code, with a search for lower electronic states, 2 runs (145 atoms): 136 to 171 s each on 16 vCPUs (AMD EPYC).", "RPBE single point in our DFT code, with a search for lower electronic states, 2 runs (145 atoms): 108 to 136 s each on 16 vCPUs (AMD EPYC).", "HSE06-D3(BJ) single point in our DFT code, with a search for lower electronic states, 2 runs (145 atoms): 21 s each on one H200."]}